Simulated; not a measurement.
{"formula": "Ag3V4S8", "space_group": "Cm", "property": "Bader charges", "method": {"name": "r²SCAN, with Bader's analysis of the density", "program": "our DFT code", "known_error": "In our tests on over 100 crystals, our DFT code's and VASP's mean charges of an element differed by 0.01 e in the median, and by about 0.3 e at most, in perchlorates, where our DFT code's match a calculation with all the electrons."}, "notes": ["Sites are numbered by element in the order of the structure's list, and are given only where an element's atoms differ by 0.05 e or more.", "A Bader charge is not an oxidation state: in a salt it's usually smaller, and in an alloy it also counts how the atoms share the space.", "Our own script averages the atoms' charges, and gives any maximum of the density on a bond between two like atoms of a non-metal or metalloid to those atoms.", "The remaining notes are on the crystal's structure and ground state.", "r²SCAN can choose the wrong magnetic order, or give one to a crystal that really has none."], "caution": "The crystal's structure or ground state is in some doubt; see the notes after the results.", "structure": {"cell": {"a": 11.871, "b": 6.94, "c": 7.909, "beta": 120.76}, "sites": [["Ag", "2a", 0, 0, 0], ["Ag", "4b", 0.2125, 0.2307, 0.0094], ["V", "2a", 0.2992, 0, 0.5515], ["V", "2a", 0.798, 0, 0.5414], ["V", "4b", 0.0783, 0.2737, 0.5422], ["S", "2a", 0.0446, 0, 0.7174], ["S", "2a", 0.0749, 0, 0.3453], ["S", "2a", 0.5464, 0, 0.745], ["S", "2a", 0.5745, 0, 0.318], ["S", "4b", 0.307, 0.2524, 0.7645], ["S", "4b", 0.3367, 0.245, 0.366]], "relaxed_in": "r²SCAN", "starting_structure": "a guess, made by putting other elements into another crystal's structure, and relaxing or resizing it with learned potentials"}, "values": {"mean_charges_e": {"Ag": 0.45, "V": 1.53, "S": -0.93}, "charges_of_unlike_sites_e": {"S1": -0.91, "S2": -0.92, "S3": -0.94, "S4": -0.94, "S5": -0.98, "S6": -0.9}, "mean_basin_volumes_Å3": {"Ag": 20.7, "V": 9.3, "S": 22.6}}, "ground_state": {"method": "r²SCAN", "program": "our DFT code", "energy_above_hull_meV_per_atom": 7, "magnetic_order": "antiferromagnetic", "kind_of_order_is_decided_in_this_method": false}, "notes_on_the_results": {"notes": ["The remaining notes are on the crystal's structure and ground state.", "The magnetic order is undecided, since a last start reached a state below the one that is given, and no other orders were tried there.", "Relaxed from the opposed order's symmetrised structure and larger moments, the crystal reaches a state with parallel spins that lies 1.5 meV per V below the state that is given, with a gap of about 0.3 eV.", "Without a U, the gap in r²SCAN of a compound with moments on an open d shell can be several times too narrow."]}, "run_times": {"this_property": ["Our DFT code, r²SCAN single point with Bader charges (30 atoms, 72 k-points, spin-polarised): 4.1 min on 16 vCPUs (Intel Xeon)."]}}